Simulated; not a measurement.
{"formula": "FeSc7Br12", "space_group": "R-3", "property": "a calculation that gave no result", "of": {"calculation": "a fit to the energies of spin orders", "settings": {"transition": "Néel"}}, "method": {"name": "a fit to the energies of spin orders, for the crystal as relaxed in r²SCAN+rVV10", "program": "The DFT code for the ground state"}, "notes": ["The remaining notes are on the crystal's structure and ground state.", "Without a U, the gap in r²SCAN+rVV10 of a compound with moments on an open d shell can be several times too narrow.", "r²SCAN+rVV10 can choose the wrong magnetic order, or give one to a crystal that really has none."], "caution": "The crystal's structure or ground state is in some doubt; see the notes after the results.", "structure": {"cell": {"a": 13.814, "c": 9.507}, "sites": [["Fe", "3a", 0, 0, 0], ["Sc", "3b", 0, 0, 0.5], ["Sc", "18f", 0.0451, 0.1619, 0.8608], ["Br", "18f", 0.0197, 0.587, 0.6608], ["Br", "18f", 0.0501, 0.1757, 0.3367]], "relaxed_in": "r²SCAN+rVV10", "starting_structure": "a guess, made by putting other elements into another crystal's structure, and relaxing or resizing it with learned potentials"}, "ground_state": {"method": "r²SCAN+rVV10", "program": "dft", "energy_above_hull_meV_per_atom": 0, "magnetic_order": "antiferromagnetic", "kind_of_order_is_decided_in_this_method": false}, "notes_on_the_results": {"notes": ["The calculation in r²SCAN+rVV10 gave no ordering temperature. The couplings were to be fitted to the energies of collinear orders. 6 runs were made, in cells of up to 40 atoms, of which 6 are left out, for moments that changed their sizes or directions. That leaves too few to fix the couplings, so there are no values. Spins that turn over or change size with their order don't follow a Heisenberg model.", "The remaining notes are on the crystal's structure and ground state.", "The magnetic order is undecided, since the lowest states are too close to rank with confidence. The spins lie 8.6 Å or more apart and hardly couple, so they would be paramagnetic at all but the lowest temperatures."]}, "run_times": {"this_calculation": ["r²SCAN+rVV10 single point, 6 runs (40 atoms, spin-polarised): from 35 s (3×3×3 k-mesh) to 90 s (24 k-points) on 16 vCPUs (Intel Xeon), summing to 5.9 min."]}}